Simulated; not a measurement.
{"property": "local vibrational modes of a defect", "host": "anatase TiO₂", "formula": "TiO2", "defect": "N on a site of O", "symbol": "N_O", "charge": "-1", "space_group_of_the_host": "I4_1/amd", "series": ["Local modes of an atom on a site of O in anatase TiO₂", "Local modes of N_O in anatase TiO₂, by charge", "Local modes of N_O(-1) across hosts"], "method": "Every value is calculated by DFT, and not measured, in the plane-wave PAW program VASP 6.6.1, and is in the meta-GGA r²SCAN unless it's under another method's name. The cell has 72 sites, on the lattice of r²SCAN in our DFT code, with one mean-value k-point, a cutoff of 500 eV and the PAW files N_GW_new, O_GW_new and Ti_sv_GW. Its charge has a uniform background, and its forces no correction for that. Each run began with a rough one in PBEsol, from neutral atoms, whose mismatch in charge can set off a BRMIX warning there. The form and spin that it starts from were the lowest at this charge in HSE06, in a search of many sites, shapes and spins in our DFT code, on an earlier build, in which this charge is stable for some Fermi levels. That leaves out states whose carrier spreads into the host's bands. Such a search misses a lower form in about 4% of cases. r²SCAN relaxed that start, and moved the light atom (N#1) by ±0.02 Å along three axes. The other force constants began as the perfect supercell's in r²SCAN, with guessed springs for new bonds. Those that a local mode needs were then calculated, by further moves along it, until at least 95% of it lay along calculated moves. That analysis is by our own code. To compare methods, the screened hybrid HSE06 and the GGAs PBEsol and RPBE were each set to relax the defect in that cell, and to move it there along the highest of those modes, up to three (only the highest of a degenerate set), allowing for a small change in their shape. All keep that one lattice. Each method's own would change its values. There is no dispersion term, spin–orbit coupling, temperature or zero-point expansion of the lattice.", "lab_check": "For modes of heavier atoms, r²SCAN passed a check against 45 measured lines in semiconductors, with none in an oxide. It found no mode for one. Its harmonic values of the rest were 2.0% off on average and 9% at worst, and its changes between defects in one host were 8% off, with the right sign in 269 of the 270 that were over 3%. HSE06 was about 2% off, and PBEsol and RPBE 3 to 4% too low. Over both H and heavier atoms, 45 isotope shifts were 4.6% off. Most of the measured lines were read in abstracts, reviews and tables, and no mode in a gap of the host's bands was among them.", "known_error": "In 95 defects in oxides, nitrides and other crystals with wide gaps, a cell of about twice this size changed local modes by 0.5% on average and 2.6% at most, but for one that relaxed otherwise. A 2×2×2 k-mesh changed those of about 120 defects by 0.2% on average and 3% at most. Harder PAW files at 950 eV changed 115 defects' modes by 0.5% on average and 7% at most. Moving every atom changed three defects' by at most 0.2%. A mode near a band's edge can count as local in one cell and not in another, and one can be missed if it's weakly localised, above all in a gap, or if it lies mostly on a displaced neighbour. Under 1,000 cm⁻¹ HSE06's values, which come from its forces, are now and then rough. ", "definitions": "A local mode here lies outside the perfect crystal's phonon bands (over 1% above their top, or in a gap and 2.5% clear of them), and has at least 30% of its kinetic energy on the light atoms and their neighbours. The defect's other atoms may have modes of their own, which are given apart, and only where they were calculated and lie over 2% above the bands. The point group is that of the atoms within about 3 Å of the defect, to 0.05 Å. Modes that it makes degenerate are given as one, at their mean, since the cell's shape and its k-points can split them, and can lower the point group too. Wavenumbers are harmonic unless they're called anharmonic, and are for each element's commonest isotope. Whether a mode shows in infrared absorption or Raman scattering isn't calculated. A light atom's force constants and own wavenumbers are with every other atom held, along its three principal axes, and aren't lines of a spectrum. Its quartiles are those of the wavenumbers among which its kinetic energy along that axis is shared once all atoms move. Inside the host's bands these are rough, since they rest mostly on the perfect crystal's force constants, and are no sharp lines. A small v is a vacancy.", "structure_in_r²SCAN": {"shape": "One N lies on a 3-fold site of O, with 3 Ti at 1.88 to 1.91 Å.", "point_group": "C2v", "atoms_Å": {"N#1": "0.000 0.000 0.000", "Ti#2": "-1.837 -0.023 0.382", "Ti#3": "1.840 -0.011 0.384", "Ti#4": "-0.001 -0.010 -1.911"}, "largest_force_left_eV/Å": 0.006}, "electrons_in_r²SCAN": {"net_spin_μB": 0, "least_gap_within_one_spin_at_the_k_point_eV": 2.6, "energies_of_other_net_spins_above_it_unrelaxed_eV": {"2 μB": 2.6}}, "top_of_the_host's_phonon_bands_in_r²SCAN": "886 cm⁻¹, from the force constants of a perfect cell of 162 sites. Those lack the long-range field of the longest longitudinal optical waves, which may lie higher, or in a gap. Without that field a gap among the optical bands can also close, and a mode in it then isn't listed.", "local_modes": [{"r²SCAN_wavenumber_cm⁻¹": 908, "degeneracy": 1, "lies": "3% above the host's phonon bands, but so near them that the longest longitudinal optical waves, which the cell lacks, may reach it", "shares_of_its_kinetic_energy": {"N#1": 0.65}, "moves_for_a_longest_of_1": {"N#1": "1.00 0.00 0.00", "Ti#2": "-0.08 0.00 0.02", "Ti#3": "-0.08 0.00 -0.02", "Ti#4": "-0.05 0.00 0.00"}, "changes_of_bonds_with_those_moves": {"N#1–Ti#2": 1.06, "N#1–Ti#3": -1.06}, "direction_of_N#1's_move": "90° from the c axis", "isotopes_in_r²SCAN": [{"change": "¹⁵N in place of ¹⁴N at N#1", "no_value": "It then mixes with other modes, or no longer counts as local."}], "by_method_cm⁻¹": {"r²SCAN": 908, "HSE06": 916, "PBEsol": 885, "RPBE": 900}, "methods'_range_as_%_of_their_mean": 3.4}], "light_atoms_in_r²SCAN": [{"atom": "N#1", "neighbours_Å": {"Ti#2": 1.877, "Ti#3": 1.88, "Ti#4": 1.911}, "principal_axes": [{"axis": "-1.00 0.00 0.00", "force_constant_eV/Å²": 33.1, "own_wavenumber_cm⁻¹": 802, "quartiles_cm⁻¹": [640, 910, 910]}, {"axis": "0.00 0.01 1.00", "force_constant_eV/Å²": 18.0, "own_wavenumber_cm⁻¹": 591, "quartiles_cm⁻¹": [490, 580, 610]}, {"axis": "0.00 1.00 -0.01", "force_constant_eV/Å²": 4.64, "own_wavenumber_cm⁻¹": 300, "quartiles_cm⁻¹": [190, 290, 340]}]}], "bonds_by_method_Å": {"mean from N#1 to Ti#2, Ti#3 and Ti#4": {"r²SCAN": 1.889, "HSE06": 1.883, "PBEsol": 1.89, "RPBE": 1.89}}, "host_crystal": {"primitive_cell_Å": ["-3.7775 0.0000 0.0000", "0.0000 -3.7775 0.0000", "1.8888 1.8888 4.7904"], "supercell_matrices": {"72 sites": [[-1, -1, -2], [-2, 2, 0], [3, 1, 1]]}}, "run_times": ["r²SCAN relaxation, force constants and local modes, in VASP, in the small cell (72 atoms): 1,499 s on 16 vCPUs (AMD EPYC).", "HSE06 relaxation and displacements, in VASP, in the small cell (72 atoms): 1,692 s on 32 vCPUs (AMD EPYC).", "PBEsol relaxation and displacements, in VASP, in the small cell (72 atoms): 450 s on 16 vCPUs (Intel Xeon).", "RPBE relaxation and displacements, in VASP, in the small cell (72 atoms): 407 s on 16 vCPUs (AMD EPYC).", "r²SCAN single point at another spin, in VASP, in the small cell (72 atoms): 199 s on 16 vCPUs (AMD EPYC)."]}